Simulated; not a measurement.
{"series": "Adsorption of the hydrides of group 15 on bare NiSi(010), in the setting Pnma, whose b is the shortest axis", "what_changes": "the element", "about": "These values are gathered from the members' own records, and the series may have further members that aren't given here. A pair of members is compared in the methods that have both. The methods disagree on it if two put it in opposite orders, each by more than any stated margin, and it's otherwise too close to tell if one is within that margin. Signs are counted likewise. A percentage is null where the mean size is within the margin. Agreement between methods doesn't show that they're right.", "quantities": [{"quantity": "adsorption energy, in eV", "methods_and_checks": ["Plane-wave PAW DFT, with one adsorbate in a periodic slab's cell. A learned potential proposed the poses, r²SCAN+rVV10 relaxed the best, and the other functionals took its lowest structure, which they relaxed again on metals and left as it was elsewhere, so another form may be lower in them. Each value is for the lowest structure found in which the adsorbate stays whole, counted from the clean slab and the free adsorbate, and is negative for binding. A member that reacted in every start, or in effect in its lowest structure, is missing. Reactions weren't searched for and no barrier was calculated, so a member with no remark on a lower product may be only metastable too. Members can also differ in their cell, as each one's coverage shows, and unlike surfaces in their slab's thickness and in how fully they're ended."], "members": [{"member": "NH3", "note": "0.9 per nm²; N bonded to the surface's Si at 1.95 Å; counted from a metastable form of the clean slab; its class is unchecked against measurements", "r²SCAN+rVV10": -1.31, "rev-vdW-DF2": -1.13, "vdW-DF2": -0.74, "RPBE": -0.7}, {"member": "PH3", "note": "0.9 per nm²; P bonded to the surface's Ni at 2.18 Å; counted from a metastable form of the clean slab; the search also met a lower product of a reaction, at -1.98 eV in r²SCAN+rVV10; its class is unchecked against measurements", "r²SCAN+rVV10": -1.28, "rev-vdW-DF2": -1.05, "vdW-DF2": -0.61, "RPBE": -0.67}, {"member": "AsH3", "note": "0.9 per nm²; As bonded to the surface's Ni at 2.33 Å; counted from a metastable form of the clean slab; the search also met a lower product of a reaction, at -2.83 eV in r²SCAN+rVV10; its class is unchecked against measurements; its own record has a doubt", "r²SCAN+rVV10": -0.99, "rev-vdW-DF2": -0.81, "vdW-DF2": -0.36, "RPBE": -0.4}], "agreement": {"margin": 0.05, "all methods": {"on_each_member's_sign": {"agree": 3, "disagree": 0}, "on_each_pair's_order": {"agree": 2, "disagree": 0, "too_close_to_tell": 1}}, "rev-vdW-DF2 against r²SCAN+rVV10": {"on_each_member's_sign": {"agree": 3, "disagree": 0}, "on_each_pair's_order": {"agree": 2, "disagree": 0, "too_close_to_tell": 1}, "mean_difference": 0.197, "mean_absolute_difference_as_percent_of_the_mean_size": 16.5, "mean_absolute_difference_in_changes_between_members_as_percent_of_their_mean_size": 15.6}, "vdW-DF2 against r²SCAN+rVV10": {"on_each_member's_sign": {"agree": 3, "disagree": 0}, "on_each_pair's_order": {"agree": 2, "disagree": 0, "too_close_to_tell": 1}, "mean_difference": 0.623, "mean_absolute_difference_as_percent_of_the_mean_size": 52.2, "mean_absolute_difference_in_changes_between_members_as_percent_of_their_mean_size": 31.2}, "RPBE against r²SCAN+rVV10": {"on_each_member's_sign": {"agree": 3, "disagree": 0}, "on_each_pair's_order": {"agree": 2, "disagree": 0, "too_close_to_tell": 1}, "mean_difference": 0.603, "mean_absolute_difference_as_percent_of_the_mean_size": 50.6, "mean_absolute_difference_in_changes_between_members_as_percent_of_their_mean_size": 6.3}}}]}